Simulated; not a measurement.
{"series": "Adsorption of the hydrides of Si, P, S and Cl on AlN(0001), with three F for every four top Al atoms", "what_changes": "the element", "about": "These values are gathered from the members' own records, and the series may have further members that aren't given here. A pair of members is compared in the methods that have both. The methods disagree on it if two put it in opposite orders, each by more than any stated margin, and it's otherwise too close to tell if one is within that margin. Signs are counted likewise. A percentage is null where the mean size is within the margin. Agreement between methods doesn't show that they're right.", "quantities": [{"quantity": "adsorption energy, in eV", "methods_and_checks": ["Plane-wave PAW DFT, with one adsorbate in a periodic slab's cell. A learned potential proposed the poses, r²SCAN+rVV10 relaxed the best, and the other functionals took its lowest structure, which they relaxed again on metals and left as it was elsewhere, so another form may be lower in them. Each value is for the lowest structure found in which the adsorbate stays whole, counted from the clean slab and the free adsorbate, and is negative for binding. A member that reacted in every start, or in effect in its lowest structure, is missing. Reactions weren't searched for and no barrier was calculated, so a member with no remark on a lower product may be only metastable too. Members can also differ in their cell, as each one's coverage shows, and unlike surfaces in their slab's thickness and in how fully they're ended."], "members": [{"member": "SiH4", "note": "1.0 per nm²; H bonded to the surface's Al at 1.75 Å, with 4 Al–F bonds of the slab opened; its class is unchecked against measurements", "r²SCAN+rVV10": -0.84, "rev-vdW-DF2": -0.67, "RPBE-D3": -0.79, "HSE06-D3": -0.95, "ωB97M-V": -0.72}, {"member": "PH3", "note": "1.0 per nm²; P bonded to the surface's Al at 2.45 Å, with 4 Al–F bonds of the slab opened; its class is unchecked against measurements", "r²SCAN+rVV10": -1.84, "rev-vdW-DF2": -1.6, "RPBE-D3": -1.76, "HSE06-D3": -2.0, "ωB97M-V": -1.67}, {"member": "H2S", "note": "1.0 per nm²; S bonded to the surface's Al at 2.38 Å, hydrogen-bonded, with 4 Al–F bonds of the slab opened; its class is unchecked against measurements", "r²SCAN+rVV10": -1.82, "rev-vdW-DF2": -1.58, "RPBE-D3": -1.73, "HSE06-D3": -1.92, "ωB97M-V": -1.63}, {"member": "HCl", "note": "1.0 per nm²; Cl bonded to the surface's Al at 2.31 Å, hydrogen-bonded, with 2 Al–F bonds of the slab opened; the search also met a lower product of a reaction, at -1.34 eV in r²SCAN+rVV10; its class is unchecked against measurements", "r²SCAN+rVV10": -1.2, "rev-vdW-DF2": -0.98, "RPBE-D3": -0.92, "HSE06-D3": -1.19, "ωB97M-V": -1.02}], "agreement": {"margin": 0.05, "all methods": {"on_each_member's_sign": {"agree": 4, "disagree": 0}, "on_each_pair's_order": {"agree": 5, "disagree": 0, "too_close_to_tell": 1}}, "rev-vdW-DF2 against r²SCAN+rVV10": {"on_each_member's_sign": {"agree": 4, "disagree": 0}, "on_each_pair's_order": {"agree": 5, "disagree": 0, "too_close_to_tell": 1}, "mean_difference": 0.217, "mean_absolute_difference_as_percent_of_the_mean_size": 15.3, "mean_absolute_difference_in_changes_between_members_as_percent_of_their_mean_size": 6.4}, "RPBE-D3 against r²SCAN+rVV10": {"on_each_member's_sign": {"agree": 4, "disagree": 0}, "on_each_pair's_order": {"agree": 5, "disagree": 0, "too_close_to_tell": 1}, "mean_difference": 0.125, "mean_absolute_difference_as_percent_of_the_mean_size": 8.8, "mean_absolute_difference_in_changes_between_members_as_percent_of_their_mean_size": 19.3}, "HSE06-D3 against r²SCAN+rVV10": {"on_each_member's_sign": {"agree": 4, "disagree": 0}, "on_each_pair's_order": {"agree": 5, "disagree": 0, "too_close_to_tell": 1}, "mean_difference": -0.09, "mean_absolute_difference_as_percent_of_the_mean_size": 6.7, "mean_absolute_difference_in_changes_between_members_as_percent_of_their_mean_size": 14.4}, "ωB97M-V against r²SCAN+rVV10": {"on_each_member's_sign": {"agree": 4, "disagree": 0}, "on_each_pair's_order": {"agree": 5, "disagree": 0, "too_close_to_tell": 1}, "mean_difference": 0.165, "mean_absolute_difference_as_percent_of_the_mean_size": 11.6, "mean_absolute_difference_in_changes_between_members_as_percent_of_their_mean_size": 6.1}}}]}